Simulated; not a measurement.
{"formula": "Tl2HfSi2O7", "space_group": "P2_1/m", "property": "Bader charges", "method": {"name": "r²SCAN, with Bader's analysis of the density", "program": "our DFT code", "known_error": "In our tests on over 100 crystals, our DFT code's and VASP's mean charges of an element differed by 0.01 e in the median, and by about 0.3 e at most, in perchlorates, where our DFT code's match a calculation with all the electrons."}, "notes": ["Sites are numbered by element in the order of the structure's list, and are given only where an element's atoms differ by 0.05 e or more.", "A Bader charge is not an oxidation state: in a salt it's usually smaller, and in an alloy it also counts how the atoms share the space.", "Our own script averages the atoms' charges, and gives any maximum of the density on a bond between two like atoms of a non-metal or metalloid to those atoms.", "The values leave out spin–orbit coupling.", "The remaining notes are on the crystal's structure and ground state.", "The gap in r²SCAN is typically 20 to 30% too narrow, by our tests.", "With spin–orbit coupling a gap in r²SCAN is usually too narrow, so it needn't be nearer the real one than the gap without."], "values": {"mean_charges_e": {"Tl": 0.79, "Hf": 2.82, "Si": 3.32, "O": -1.58}, "charges_of_unlike_sites_e": {"O1": -1.7, "O2": -1.56, "O3": -1.56, "O4": -1.56, "O5": -1.56}, "mean_basin_volumes_Å3": {"Tl": 26.8, "Hf": 9.9, "Si": 2.7, "O": 15.1}}, "structure": {"cell": {"a": 7.258, "b": 5.623, "c": 9.002, "beta": 107.97}, "sites": [["Tl", "2e", 0.1837, 0.25, 0.0399], ["Tl", "2e", 0.2967, 0.25, 0.4647], ["Hf", "2e", 0.7672, 0.25, 0.2394], ["Si", "2e", 0.5672, 0.25, 0.8219], ["Si", "2e", 0.9082, 0.25, 0.6686], ["O", "2e", 0.6963, 0.25, 0.6999], ["O", "2e", 0.714, 0.25, 0.9982], ["O", "2e", 0.8566, 0.25, 0.4807], ["O", "4f", 0.022, 0.0121, 0.7487], ["O", "4f", 0.4355, 0.0123, 0.7806]], "relaxed_in": "r²SCAN", "starting_structure": "a guess, made by putting other elements into another crystal's structure, and relaxing or resizing it with learned potentials"}, "ground_state": {"method": "r²SCAN", "program": "our DFT code", "energy_above_hull_meV_per_atom": 0, "magnetic_order": "none"}, "run_times": {"this_property": ["Our DFT code, r²SCAN single point with Bader charges (24 atoms, 120 k-points): 19 s on 16 vCPUs (Intel Xeon)."]}}